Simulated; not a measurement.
{"material": "P4₂/mnm GeO₂(110) on P6₃mc InN(11-20)", "family": "junctions of semiconductors and insulators", "design": {"substrate": "InN", "film": "GeO2", "fit": 1}, "method": "One abrupt interface between two stoichiometric slabs in vacuum, at 0 K, with the film strained to the substrate. Indices are on the axes of each space group's standard setting. Each crystal was relaxed beforehand in r²SCAN+rVV10 in VASP. The learned potential PET-MAD ranked its faces and endings, and with D3 chose the arrangement, and but for magnetic metals and some other magnets set the film's thinning and inner displacements and each slab's far face, which DFT holds as they are. r²SCAN+rVV10 in our DFT code (PAW, 480 eV, dipole correction) relaxed up to 6 Å on each side of the interface, and the same atoms of each slab alone, for up to three pairs of endings. The values are those of the pair with the highest work of separation less the cost of its two cuts, which is the potential's less what the bare slabs gain in DFT. Band edges are those of the unstrained bulk crystals in HSE06, plus any spin–orbit shift from r²SCAN in VASP, lined up by the atoms' potentials in each slab's middle, and followed to the interface along any field there.", "check_against_measurements": {"summary": "The valence offsets were compared with published measurements on 103 pairs, whatever face was measured, and the conduction offsets on 40, many of them derived from measured gaps. They were 0.91 and 0.93 eV off (root mean square). Half of the valence offsets were within 0.38 eV, but 19 missed by over 1 eV, and the worst by 3.9 eV. Sorted afterwards, those with a face that is said to be made neutral by a partly filled plane, or with a warning of a field, did no better than predicting no change, and those with a gap of over 6 eV were about 1.2 eV off. The work and the dipole are unchecked. About a fifth of the library was added after this comparison: most of its magnets, ordered alloys and semimetals, every crystal of over 24 atoms, and those with Pr, Nd or a noble gas.", "properties": {"valence offset": {"bar": "missed, with a mean error in a change of 0.92 eV, against a bar of 0.35 and 1.76 for predicting no change", "least_change_taken_as_resolved": "0.95 eV"}, "conduction offset": {"bar": "missed, with a mean error in a change of 0.70 eV, against a bar of 0.35 and 1.42 for predicting no change", "least_change_taken_as_resolved": "0.95 eV"}}}, "warnings": ["Nothing tests how far the two crystals would react in time, or whether this interface could be grown. Other faces, endings or oxygen contents can give very different values."], "caution": "Some of these results are doubtful; see the notes after them.", "substrate": {"formula": "InN", "space_group": "P6_3mc", "lattice_lengths_A": [3.54, 3.54, 5.723], "face": "(11-20)", "cells_in_the_ending": 1, "outer_planes_before_relaxing": "In₂N₂, In₂N₂ at 1.8 Å", "on_the_relaxed_bare_face": "each element's outermost atom lies at a depth of 0.0 Å for N and 0.2 Å for In", "hse06_gap_eV": 0.68, "r2scan_rvv10_gap_without_spin_orbit_coupling_eV": 0.04, "spin_orbit_coupling_included": true, "bare_ionisation_energy_eV": 5.96, "bare_electron_affinity_eV": 5.27}, "film": {"formula": "GeO2", "space_group": "P4_2/mnm", "lattice_lengths_A": [4.4, 4.4, 2.875], "face": "(110)", "cells_in_the_ending": 1, "outer_planes_before_relaxing": "O, Ge₂O₂ at 1.2 Å, O at 2.4 Å", "on_the_relaxed_bare_face": "each element's outermost atom lies at a depth of 0.0 Å for O and 1.1 Å for Ge", "note": "The lattice lengths are the unstrained crystal's, and the bare levels the strained film's.", "hse06_gap_eV": 3.75, "r2scan_rvv10_gap_without_spin_orbit_coupling_eV": 2.51, "spin_orbit_coupling_included": true, "bare_ionisation_energy_eV": 9.38, "bare_electron_affinity_eV": 5.63}, "fit": "2 cells of GeO₂(110) on 1 of InN(11-20), with [001] along [0001], in 35.1 Å² and 124 atoms; the film is strained by −0.5% and −1.4% in the plane and +0.4% along its normal", "values": {"valence_offset_eV": -1.93, "conduction_offset_eV": 1.14, "work_of_separation_J_per_m2": 1.25, "shortest_distance_across_A": 1.92, "interface_dipole_eV": 1.5, "alignment": "straddling (type I), with the lower conduction edge in InN and the higher valence edge in InN"}, "standard_errors": {}, "definitions": {"valence_offset_eV": "The film's valence edge less the substrate's.", "conduction_offset_eV": "The film's conduction edge less the substrate's.", "work_of_separation_J_per_m2": "The energy to part the interface into two relaxed slabs, with the film still strained.", "shortest_distance_across_A": "The shortest distance between an atom of the substrate and one of the film.", "interface_dipole_eV": "How far joining raises the film's levels against the substrate's, from where a common vacuum level puts them."}, "search": ["the learned potential PET-MAD, with D3's dispersion, relaxed 32 placings, and has a work of separation of 1.05 J/m² for this one", "InN ends, before relaxing and in one cell of its face, in In₂N₂, In₂N₂ at 1.8 Å", "GeO₂ ends, before relaxing and in one cell of its face, in O, Ge₂O₂ at 1.2 Å, O at 2.4 Å"], "other_endings": [], "bonding": "shortest distance across 1.92 Å (Ge–N, the film's atom first); contacts within 1.17 times their covalent radii and 0.7 Å of both atoms' shortest: Ge–N 2.8 per nm² at 1.92 Å, O–In 2.8 per nm² at 2.23 Å", "structure": {"cell_A": [[5.723, 0.0, 0.0], [0.0, 6.132, 0.0], [0.0, 0.0, 53.76]], "symbols": "In In N N In In N N In In N N In In N N In In N N In In N N In In N N In In N N In In N N In In N N In In N N In In N N In In N N O Ge Ge O O O O Ge Ge O O O O Ge Ge O O O O Ge Ge O O O O Ge Ge O O O O Ge Ge O O O O Ge Ge O O O O Ge Ge O O O O Ge Ge O O O O Ge Ge O O O O Ge Ge O O O O Ge Ge O O O", "substrate_atoms": 52, "positions_from_the_learned_potential_A": [[5.6, 3.88, 6.83], [2.74, 2.25, 6.83], [3.57, 4.13, 6.58], [0.71, 2.0, 6.58], [0.01, 0.99, 8.33], [2.87, 5.14, 8.33], [3.57, 1.03, 8.37], [0.71, 5.1, 8.38], [0.0, 4.08, 10.17], [2.87, 2.05, 10.17], [3.56, 4.1, 10.13], [0.7, 2.03, 10.13], [0.01, 1.02, 11.91], [2.87, 5.11, 11.91], [3.57, 1.02, 11.91], [0.7, 5.11, 11.91], [0.01, 4.09, 13.68], [2.87, 2.04, 13.68], [3.57, 4.09, 13.68], [0.7, 2.04, 13.68], [0.01, 1.02, 15.45], [2.87, 5.11, 15.45], [3.57, 1.02, 15.45], [0.7, 5.11, 15.45], [0.01, 4.09, 17.22], [2.87, 2.04, 17.22], [3.57, 4.09, 17.22], [0.7, 2.04, 17.22], [0.01, 1.02, 18.99], [2.87, 5.11, 18.99], [3.57, 1.02, 18.99], [0.7, 5.11, 18.99], [0.01, 4.09, 20.76], [2.87, 2.04, 20.76], [3.57, 4.09, 20.76], [0.7, 2.04, 20.76], [0.01, 1.02, 22.53], [2.87, 5.11, 22.53], [3.57, 1.02, 22.53], [0.7, 5.11, 22.53], [5.71, 4.09, 24.27], [2.86, 1.98, 24.32], [3.56, 4.0, 24.21], [0.69, 2.05, 24.39], [5.68, 1.09, 26.2], [2.86, 4.89, 26.05], [3.56, 0.77, 25.99], [0.74, 5.22, 25.96], [5.7, 4.13, 27.57], [2.82, 1.71, 27.71], [3.74, 3.54, 27.38], [0.77, 2.24, 28.1], [0.6, 2.64, 47.18], [0.6, 5.7, 45.78], [2.03, 2.63, 46.11], [2.03, 0.71, 46.09], [2.03, 4.56, 46.08], [0.6, 2.63, 44.73], [0.6, 5.7, 43.99], [0.6, 2.64, 42.86], [2.03, 5.7, 42.74], [2.03, 3.84, 42.8], [2.03, 1.43, 42.8], [0.6, 5.7, 41.58], [0.6, 2.64, 40.89], [0.6, 5.7, 39.68], [2.03, 2.64, 39.68], [2.03, 0.76, 39.68], [2.03, 4.51, 39.67], [0.6, 2.64, 38.46], [0.6, 5.7, 37.77], [0.6, 2.64, 36.55], [2.03, 5.7, 36.55], [2.03, 3.83, 36.56], [2.03, 1.45, 36.55], [0.6, 5.7, 35.34], [0.6, 2.64, 34.65], [0.6, 5.71, 33.42], [2.0, 2.64, 33.45], [2.04, 0.77, 33.4], [2.02, 4.51, 33.43], [0.6, 2.65, 32.18], [0.59, 5.68, 31.49], [0.62, 2.5, 30.05], [2.02, 5.66, 30.26], [2.05, 3.78, 30.15], [2.1, 1.44, 30.35], [0.55, 5.66, 29.07], [3.46, 2.64, 47.18], [3.46, 5.7, 45.78], [4.89, 2.63, 46.11], [4.89, 0.71, 46.09], [4.89, 4.56, 46.08], [3.46, 2.63, 44.73], [3.46, 5.7, 43.99], [3.46, 2.64, 42.86], [4.89, 5.7, 42.74], [4.89, 3.84, 42.8], [4.89, 1.43, 42.8], [3.46, 5.7, 41.58], [3.46, 2.64, 40.89], [3.46, 5.7, 39.68], [4.89, 2.64, 39.68], [4.89, 0.76, 39.68], [4.89, 4.51, 39.67], [3.46, 2.64, 38.46], [3.46, 5.7, 37.77], [3.46, 2.64, 36.55], [4.89, 5.7, 36.55], [4.89, 3.83, 36.56], [4.89, 1.45, 36.55], [3.46, 5.7, 35.34], [3.46, 2.64, 34.65], [3.46, 5.69, 33.45], [4.93, 2.64, 33.46], [4.88, 0.77, 33.4], [4.9, 4.51, 33.44], [3.47, 2.68, 32.28], [3.46, 5.6, 31.51], [3.48, 2.7, 30.54], [4.85, 5.72, 30.27], [4.89, 3.8, 30.13], [4.83, 1.46, 30.3], [3.41, 5.87, 29.04]], "relaxed_positions_A": [[5.6, 3.88, 6.83], [2.74, 2.25, 6.83], [3.57, 4.13, 6.58], [0.71, 2.0, 6.58], [0.01, 0.99, 8.33], [2.87, 5.14, 8.33], [3.57, 1.03, 8.37], [0.71, 5.1, 8.38], [0.0, 4.08, 10.17], [2.87, 2.05, 10.17], [3.56, 4.1, 10.13], [0.7, 2.03, 10.13], [0.01, 1.02, 11.91], [2.87, 5.11, 11.91], [3.57, 1.02, 11.91], [0.7, 5.11, 11.91], [0.01, 4.09, 13.68], [2.87, 2.04, 13.68], [3.57, 4.09, 13.68], [0.7, 2.04, 13.68], [0.01, 1.02, 15.45], [2.87, 5.11, 15.45], [3.57, 1.02, 15.45], [0.7, 5.11, 15.45], [0.01, 4.09, 17.22], [2.87, 2.04, 17.22], [3.57, 4.09, 17.22], [0.7, 2.04, 17.22], [0.01, 1.02, 18.99], [2.87, 5.11, 18.99], [3.57, 1.02, 18.99], [0.7, 5.11, 18.99], [0.01, 4.09, 20.76], [2.87, 2.04, 20.76], [3.57, 4.09, 20.76], [0.7, 2.04, 20.76], [0.01, 1.02, 22.53], [2.87, 5.11, 22.53], [3.57, 1.02, 22.53], [0.7, 5.11, 22.53], [5.7, 4.1, 24.27], [2.87, 1.97, 24.32], [3.56, 4.0, 24.21], [0.69, 2.05, 24.39], [5.67, 1.09, 26.19], [2.85, 4.88, 26.06], [3.56, 0.76, 25.99], [0.73, 5.23, 25.97], [5.67, 4.15, 27.58], [2.81, 1.71, 27.71], [3.72, 3.53, 27.4], [0.77, 2.26, 28.12], [0.6, 2.65, 47.22], [0.61, 5.71, 45.81], [2.04, 2.64, 46.14], [2.04, 0.72, 46.12], [2.04, 4.57, 46.11], [0.61, 2.64, 44.77], [0.61, 5.71, 44.02], [0.61, 2.65, 42.89], [2.04, 5.71, 42.78], [2.04, 3.85, 42.83], [2.04, 1.44, 42.83], [0.61, 5.71, 41.62], [0.61, 2.65, 40.93], [0.61, 5.71, 39.71], [2.04, 2.65, 39.71], [2.04, 0.77, 39.71], [2.04, 4.52, 39.71], [0.61, 2.65, 38.49], [0.61, 5.71, 37.8], [0.61, 2.65, 36.59], [2.04, 5.71, 36.59], [2.04, 3.84, 36.59], [2.04, 1.46, 36.58], [0.61, 5.71, 35.37], [0.61, 2.65, 34.68], [0.61, 5.72, 33.44], [2.0, 2.65, 33.47], [2.05, 0.78, 33.44], [2.03, 4.52, 33.47], [0.61, 2.66, 32.23], [0.6, 5.69, 31.53], [0.62, 2.51, 30.02], [2.03, 5.67, 30.28], [2.05, 3.79, 30.2], [2.1, 1.44, 30.37], [0.56, 5.67, 29.1], [3.47, 2.65, 47.22], [3.47, 5.71, 45.81], [4.9, 2.64, 46.14], [4.9, 0.72, 46.12], [4.9, 4.57, 46.11], [3.47, 2.64, 44.77], [3.47, 5.71, 44.02], [3.47, 2.65, 42.89], [4.9, 5.71, 42.78], [4.9, 3.85, 42.83], [4.9, 1.44, 42.83], [3.47, 5.71, 41.62], [3.47, 2.65, 40.93], [3.47, 5.71, 39.71], [4.9, 2.65, 39.71], [4.9, 0.77, 39.71], [4.9, 4.52, 39.71], [3.47, 2.65, 38.49], [3.47, 5.71, 37.8], [3.47, 2.65, 36.59], [4.9, 5.71, 36.59], [4.9, 3.84, 36.59], [4.9, 1.46, 36.58], [3.47, 5.71, 35.37], [3.47, 2.65, 34.68], [3.47, 5.7, 33.47], [4.93, 2.65, 33.48], [4.89, 0.78, 33.44], [4.9, 4.52, 33.48], [3.47, 2.69, 32.31], [3.46, 5.62, 31.55], [3.48, 2.7, 30.55], [4.86, 5.72, 30.3], [4.9, 3.8, 30.18], [4.85, 1.47, 30.33], [3.42, 5.89, 29.08]], "largest_force_eV_per_A": 0.145}, "notes_on_the_results": {"warnings": ["r²SCAN all but closes InN's gap, so its edges are less sure."]}, "run_times": ["structure search with the learned potential PET-MAD and D3 (124 atoms): 379 s on 16 vCPUs (AMD EPYC).", "r²SCAN+rVV10 potentials and edges of a bulk crystal in our DFT code, 2 runs (4 to 6 atoms): 4 s each on 16 vCPUs (AMD EPYC).", "HSE06 band edges of a bulk crystal in our DFT code, 2 runs (4 to 6 atoms): 5 to 6 s each on 16 vCPUs (AMD EPYC).", "r²SCAN+rVV10 relaxation of a slab in our DFT code, 3 runs (52 to 124 atoms): 44 to 902 s each on 16 vCPUs (AMD EPYC, Intel Xeon).", "r²SCAN+rVV10 single point of a slab in our DFT code, 3 runs (52 to 124 atoms): 31 to 130 s each on 16 vCPUs (AMD EPYC, Intel Xeon)."]}